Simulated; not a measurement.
{"subject": "a clean grain boundary", "material": "TiB2 (AlB2 type)", "boundary": "(30-31)[1-210] symmetric tilt boundary", "method": "Plane-wave PAW DFT in our DFT code, at 0 K, without vibrations or spin–orbit coupling. The cell is a periodic bicrystal of 90 atoms, with two equivalent boundaries about 13 Å apart. r²SCAN relaxed its atoms (to 0.01 eV/Å, from a shaken start in place of the program's test for saddles) and its third vector, with the other two held at r²SCAN's bulk lattice. The boundary's energy is the bicrystal's excess over the perfect crystal, on the same k-points in the plane. The work of separation is the energy to part one boundary into two faces in the same repeat, so it has no plastic work and no larger reconstruction. The faces are as the cut leaves them, and may keep part of the boundary. r²SCAN relaxed the faces on a coarser mesh, and their energy is on the bicrystal's. The values in PBEsol and RPBE are single points on r²SCAN's structures, scaled evenly to each method's own bulk volume. The bicrystal's mesh has 112 k-points, a Gaussian smearing of 0.15 eV is extrapolated to none, and the smooth cutoff's middle is 450 eV in r²SCAN, 450 eV in PBEsol and 450 eV in RPBE. The search for lower electronic states was on for these energies.", "search": "Potentials only proposed the structures. 383 trials, many with annealing, varied the grains' slide and the boundary's number of atoms, in repeats of up to 2 coincidence cells, at the crystal's own composition. Most ran on the learned potential NEP89, and the learned potential PET-MAD ranked the best. The first two searches, which were independent, ended on the same energy. r²SCAN relaxed 3 candidates, and this is the lowest that ended soundly, or the simplest within 0.003 J/m² plus 0.7% of it. The cut is the weakest that the potential found among 75 flat and wavy ones, with the two weakest compared in r²SCAN.", "lab_check": "Our energies of conducting compounds' boundaries have no lab check, as we found no usable measurement.", "our_tests": "These are of samples from all our crystals. Of 62 boundaries searched again, about three times as long and from other seeds, 4 fell by 3 to 5% in energy and no other by over 1%. In 30, grains 1.7 times as thick changed the energy by 1.3% on average (at most 6.5%), and the excess volume by 0.03 Å (10% of its mean). Relaxing 13 again, with no symmetry and the program's own tolerances and test for saddles, left 12 within 0.5%, while one grain of the other transformed. On six, VASP's r²SCAN was within 3% of our DFT code's in the work of separation, and in the energy within 4%, or 0.003 J/m² for a twin of 0.02.", "doubts": ["Its work of separation is an upper bound, as a larger repeat or a further search may find a weaker cut."], "geometry": {"relation": "The upper grain is the lower one turned by 180° about the boundary's normal.", "disorientation_deg": 30, "lower_grain's_directions": {"x": "[1-210]", "y": "[10-1-6]"}, "r²SCAN_lattice_constants_A": [3.025, 3.025, 3.222], "in_series": ["symmetric tilt about [1-210], at 150° (the tilt angle, which is 0° on (0001))", "twins by 180° about the boundary's normal"]}, "boundary_energy_J_m2": {"r²SCAN": 2.889, "PBEsol": 2.863, "RPBE": 2.687}, "work_of_separation_J_m2": {"r²SCAN": 5.79, "PBEsol": 6.27, "RPBE": 5.12}, "agreement": "The methods agree on the sign of the boundary's energy, and span 7% of r²SCAN's value. The methods agree on the sign of the work of separation, and span 20% of r²SCAN's value.", "r²SCAN_plain_faces": {"about": "r²SCAN relaxed the perfect crystal's slab, 14 Å thick or more and in its smallest repeat, at the flat cut on this plane that the potential found weakest. Where the grains' planes differ, it's the mean of their two slabs. The work to those faces is the work of that cleaving less the boundary's energy.", "work_of_cleaving_the_perfect_crystal_J_m2": 8.74, "work_of_separation_to_those_faces_J_m2": 5.85}, "r²SCAN_form": {"about": "A bond joins unlike atoms within 2.97 Å, so any between like atoms go uncounted. An atom is disturbed if its nearest shells, of twelve or more atoms, lie, as a root mean square, over a tenth of the shortest bond from their places in either grain. A hole's radius is the distance from its middle to the nearest nucleus. Counts are for one boundary.", "excess_volume_A3_per_A2": 0.11, "repeat_in_coincidence_cells": 1, "repeat's_area_A2": 30.3, "the_boundary's_plane_is": "a mirror", "disturbed_atoms_per_nm2": 46.2, "net_bonds_missing_per_nm2": 6.6, "bonds_cut_in_separation_per_nm2": 56.1, "shortest_distances_A": {"bicrystal": {"B–B": 1.71, "B–Ti": 2.17, "Ti–Ti": 2.75}, "bulk": {"B–B": 1.75, "B–Ti": 2.38, "Ti–Ti": 3.02}}, "roomiest_hole's_radius_A": {"bicrystal": 1.74, "bulk": 1.63}}, "r²SCAN_sites": {"about": "The 10 most disturbed of the boundary's unlike sites, and then the bulk's.", "columns": ["element", "height_over_the_boundary_A", "in_each_repeat", "bonds", "shortest_bond_A", "mean_bond_A", "voronoi_volume_A3", "bader_charge_e"], "rows": [["B", 0.0, 1, 6, 2.36, 2.36, 8.9, -1.07], ["B", 0.0, 1, 6, 2.32, 2.42, 7.4, -0.84], ["Ti", 0.0, 1, 10, 2.17, 2.25, 9.3, 1.37], ["B", 0.95, 2, 5, 2.22, 2.36, 7.5, -0.66], ["Ti", 0.0, 1, 14, 2.36, 2.55, 11.7, 1.6], ["B", 1.64, 2, 6, 2.33, 2.44, 8.0, -0.64], ["Ti", 1.38, 2, 11, 2.29, 2.36, 10.3, 1.46], ["B", 0.9, 2, 6, 2.26, 2.39, 7.9, -0.76], ["B", 1.78, 2, 6, 2.17, 2.39, 7.7, -0.76], ["B", 2.51, 2, 6, 2.29, 2.42, 8.0, -0.76], ["Ti", "bulk", null, 12, 2.38, 2.38, 10.3, 1.54], ["B", "bulk", null, 6, 2.38, 2.38, 7.6, -0.77]]}, "r²SCAN_other_forms": [{"repeat_in_coincidence_cells": 2, "boundary_energy_J_m2": 3.208, "excess_volume_A3_per_A2": 0.22}, {"repeat_in_coincidence_cells": 1, "boundary_energy_J_m2": 3.466, "excess_volume_A3_per_A2": 0.23}], "r²SCAN_structure": {"about": "The relaxed bicrystal, in Cartesian Å. One boundary lies at z = 12.75, and the other at about 0.", "cell": [[3.025, 0.0, 0.0], [-1.512, 10.015, 0.0], [0.0, 0.0, 25.498]], "atoms": ["B 0.00 9.90 0.00", "B 1.51 6.65 0.00", "Ti 0.00 1.69 0.00", "Ti 0.00 4.88 0.00", "B 1.51 3.46 0.90", "B 0.00 6.89 0.95", "Ti 1.51 8.71 1.38", "B 1.51 0.45 1.64", "B 0.00 3.65 1.78", "Ti 1.51 5.54 2.21", "B 0.00 0.68 2.51", "B 0.00 7.38 2.59", "Ti 1.51 2.40 3.00", "B 1.51 7.58 3.43", "B 0.00 4.17 3.45", "Ti 0.00 9.36 3.83", "B 0.00 1.11 4.24", "B 1.51 4.41 4.29", "Ti 0.00 6.22 4.68", "B 1.51 1.33 5.10", "B 1.51 8.02 5.11", "Ti 0.00 3.10 5.54", "B 0.00 8.24 5.96", "B 1.51 4.89 5.96", "Ti 0.00 0.00 6.37", "B 0.00 5.13 6.79", "B 1.51 1.78 6.79", "Ti 1.51 6.91 7.21", "B 0.00 2.00 7.64", "B 0.00 8.69 7.65", "Ti 1.51 3.80 8.07", "B 0.00 5.61 8.46", "B 1.51 8.91 8.51", "Ti 1.51 0.66 8.92", "B 1.51 5.85 9.30", "B 0.00 2.44 9.31", "Ti 0.00 7.62 9.75", "B 1.51 2.64 10.16", "B 1.51 9.34 10.24", "Ti 0.00 4.47 10.54", "B 1.51 6.37 10.97", "B 0.00 9.57 11.11", "Ti 0.00 1.31 11.37", "B 1.51 3.12 11.80", "B 0.00 6.55 11.85", "B 1.51 0.12 12.75", "B 0.00 3.37 12.75", "Ti 1.51 8.32 12.75", "Ti 1.51 5.13 12.75", "B 0.00 6.55 13.65", "B 1.51 3.12 13.70", "Ti 0.00 1.31 14.12", "B 0.00 9.57 14.39", "B 1.51 6.37 14.53", "Ti 0.00 4.47 14.96", "B 1.51 9.34 15.26", "B 1.51 2.64 15.34", "Ti 0.00 7.62 15.75", "B 0.00 2.44 16.18", "B 1.51 5.85 16.20", "Ti 1.51 0.66 16.58", "B 1.51 8.91 16.99", "B 0.00 5.61 17.04", "Ti 1.51 3.80 17.43", "B 0.00 8.69 17.85", "B 0.00 2.00 17.86", "Ti 1.51 6.91 18.29", "B 0.00 5.13 18.71", "B 1.51 1.78 18.71", "Ti 0.00 0.00 19.12", "B 1.51 4.89 19.54", "B 0.00 8.24 19.54", "Ti 0.00 3.10 19.96", "B 1.51 8.02 20.39", "B 1.51 1.33 20.40", "Ti 0.00 6.22 20.82", "B 1.51 4.41 21.21", "B 0.00 1.11 21.26", "Ti 0.00 9.36 21.66", "B 0.00 4.17 22.05", "B 1.51 7.58 22.06", "Ti 1.51 2.40 22.50", "B 0.00 7.38 22.91", "B 0.00 0.68 22.99", "Ti 1.51 5.54 23.28", "B 0.00 3.65 23.72", "B 1.51 0.45 23.86", "Ti 1.51 8.71 24.12", "B 0.00 6.89 24.55", "B 1.51 3.46 24.60"]}, "notes_on_the_results": {"doubts": ["In r²SCAN, PBEsol and RPBE the cleaved cell is spin-polarised."]}, "run_times": ["search for the boundary's low forms, on the learned potential NEP89 (in LAMMPS) and the learned potential PET-MAD, 2 runs: 330 to 365 s each on 16 vCPUs (AMD EPYC, Intel Xeon).", "r²SCAN relaxation of the bulk, in our DFT code (3 atoms): 21 s on 16 vCPUs (AMD EPYC).", "r²SCAN relaxation of one form of the boundary, with single points of it and of the perfect crystal, in our DFT code, 2 runs (90 atoms): 181 to 770 s each on 16 vCPUs (AMD EPYC, Intel Xeon).", "r²SCAN relaxation of one form of the boundary, with single points of it and of the perfect crystal, in our DFT code (180 atoms): 295 s on 32 vCPUs (Intel Xeon).", "r²SCAN single points of the bicrystal and the perfect crystal, in our DFT code (45 atoms): 1,429 s on 16 vCPUs (Intel Xeon).", "search for the weakest cut, on the learned potential PET-MAD (90 atoms): 48 s on 16 vCPUs (AMD EPYC).", "r²SCAN relaxation and single point of the cleaved cell, in our DFT code, 3 runs (51 to 90 atoms): 25 to 80 s each on one H100.", "PBEsol relaxation of the bulk, in our DFT code (3 atoms): 17 s on 16 vCPUs (AMD EPYC).", "PBEsol single points of the bicrystal and the perfect crystal, in our DFT code (90 atoms): 28 s on one H100.", "PBEsol single point of the cleaved cell, in our DFT code (90 atoms): 36 s on one H100.", "RPBE relaxation of the bulk, in our DFT code (3 atoms): 17 s on 16 vCPUs (AMD EPYC).", "RPBE single points of the bicrystal and the perfect crystal, in our DFT code (90 atoms): 29 s on one H100.", "RPBE single point of the cleaved cell, in our DFT code (90 atoms): 32 s on one H100.", "r²SCAN single points of the bicrystal and the perfect crystal, in our DFT code, 2 runs (90 to 180 atoms): 42 to 59 s each on one H100.", "search for the perfect crystal's weakest flat cut, on the learned potential PET-MAD (51 atoms): 30 s on 8 vCPUs (AMD EPYC)."]}